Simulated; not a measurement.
{"series": "Selective deposition: Mo(CO)₆ [hexacarbonylmolybdenum] on a layer of MeSH [methanethiol] on each surface", "what_changes": "the surface", "about": "These values are gathered from the members' own records, and the series may have further members that aren't given here. A pair of members is compared in the methods that have both. The methods disagree on it if two put it in opposite orders, each by more than any stated margin, and it's otherwise too close to tell if one is within that margin. Signs are counted likewise. A percentage is null where the mean size is within the margin. Agreement between methods doesn't show that they're right.", "quantities": [{"quantity": "the whole precursor's adsorption energy on the full layer, in eV", "methods_and_checks": ["Plane-wave PAW DFT on slabs in the DFT code. Learned potentials proposed the structures, r²SCAN+rVV10 converged them, and any other method is a single point on those. Energies have no zero-point terms. Each member has the fastest of its searched reactions, by transition-state theory at 250 °C and 10 Pa, so the sort can change along the series. A product can fall back until its by-product leaves, or until a further step uses it up, which is assumed to take a second. An H atom that splits off an arriving molecule on a metal is assumed not to return. The layer is one packing in a small periodic cell, on an ideal slab, and a missing molecule repeats in every cell. A real layer has a range of gaps, and boundaries and dirt, and can spread aside to make room. A co-reactant can also change it, as by hydrolysing a silane's remaining ligands. So these numbers don't say whether a real film grows. No barrier in a layer has been checked against a measurement. Forty cases on layers were searched again, from another seed and with twice the effort. In r²SCAN+rVV10, 76 bound states moved by 0.06 eV on average (5% of the binding), and three were lower by 0.2 to 0.9 eV. 126 reactions' tops moved by 0.15 eV (13% of their mean distance from the gas's level): 12 were lower by 0.2 to 1.3 eV, and 14 higher by 0.2 to 1.0. So the fastest rate at 250 °C moved over a hundredfold on 17 of 75 faces. Both searches share their potentials and their rules for sites, and can miss the same path. These are calculated steps on ideal slabs, and no forecast of whether or where a film grows, even where the methods agree. A rule that we built on such steps called 22 of 50 published cases of selective deposition rightly (44%), where always saying “no selectivity” gets 25."], "members": [{"member": "amorphous Al₂O₃ with 7.2 OH per nm²", "r²SCAN+rVV10": -0.69, "rev-vdW-DF2": -0.54, "optB88-vdW": -0.82, "HSE06-D3(BJ)": -0.79, "ωB97M-V": -0.76}, {"member": "bare TiN(100)", "r²SCAN+rVV10": -0.42, "rev-vdW-DF2": -0.33, "optB88-vdW": -0.51}, {"member": "bare W(110)", "r²SCAN+rVV10": -0.44, "rev-vdW-DF2": -0.34, "optB88-vdW": -0.52}]}, {"quantity": "the energy of the fastest reaction's top on the full layer, from the reactants, in eV", "methods_and_checks": ["Plane-wave PAW DFT on slabs in the DFT code. Learned potentials proposed the structures, r²SCAN+rVV10 converged them, and any other method is a single point on those. Energies have no zero-point terms. Each member has the fastest of its searched reactions, by transition-state theory at 250 °C and 10 Pa, so the sort can change along the series. A product can fall back until its by-product leaves, or until a further step uses it up, which is assumed to take a second. An H atom that splits off an arriving molecule on a metal is assumed not to return. The layer is one packing in a small periodic cell, on an ideal slab, and a missing molecule repeats in every cell. A real layer has a range of gaps, and boundaries and dirt, and can spread aside to make room. A co-reactant can also change it, as by hydrolysing a silane's remaining ligands. So these numbers don't say whether a real film grows. No barrier in a layer has been checked against a measurement. Forty cases on layers were searched again, from another seed and with twice the effort. In r²SCAN+rVV10, 76 bound states moved by 0.06 eV on average (5% of the binding), and three were lower by 0.2 to 0.9 eV. 126 reactions' tops moved by 0.15 eV (13% of their mean distance from the gas's level): 12 were lower by 0.2 to 1.3 eV, and 14 higher by 0.2 to 1.0. So the fastest rate at 250 °C moved over a hundredfold on 17 of 75 faces. Both searches share their potentials and their rules for sites, and can miss the same path. These are calculated steps on ideal slabs, and no forecast of whether or where a film grows, even where the methods agree. A rule that we built on such steps called 22 of 50 published cases of selective deposition rightly (44%), where always saying “no selectivity” gets 25."], "members": [{"member": "amorphous Al₂O₃ with 7.2 OH per nm²", "note": "[CH₃S]* + Mo(CO)₆ → [CH₃S]Mo(CO)₅* + CO, where the inhibitor's group is in square brackets. Somewhere on its path other bonds changed too, or an inhibitor was pushed up.", "r²SCAN+rVV10": 0.61, "rev-vdW-DF2": 0.75, "optB88-vdW": 0.42, "HSE06-D3(BJ)": 0.5, "ωB97M-V": 0.5}, {"member": "bare TiN(100)", "note": "[CH₃S]* + Mo(CO)₆ → [CH₃S]Mo(CO)₅* + CO, where the inhibitor's group is in square brackets. Its top is a constrained structure, and no saddle.", "r²SCAN+rVV10": 1.27, "rev-vdW-DF2": 1.33, "optB88-vdW": 1.11}, {"member": "bare W(110)", "note": "[CH₃S]* + Mo(CO)₆ → [CH₃S]Mo(CO)₅* + CO, where the inhibitor's group is in square brackets. Its top is a constrained structure, and no saddle. Its product has a MoC₆H₃SO₅ with no bond to the face or the layer. Whether that would stay wasn't calculated.", "rev-vdW-DF2": 2.78, "optB88-vdW": 2.53}]}, {"quantity": "the whole precursor's adsorption energy on the layer with one molecule missing, in eV", "methods_and_checks": ["Plane-wave PAW DFT on slabs in the DFT code. Learned potentials proposed the structures, r²SCAN+rVV10 converged them, and any other method is a single point on those. Energies have no zero-point terms. Each member has the fastest of its searched reactions, by transition-state theory at 250 °C and 10 Pa, so the sort can change along the series. A product can fall back until its by-product leaves, or until a further step uses it up, which is assumed to take a second. An H atom that splits off an arriving molecule on a metal is assumed not to return. The layer is one packing in a small periodic cell, on an ideal slab, and a missing molecule repeats in every cell. A real layer has a range of gaps, and boundaries and dirt, and can spread aside to make room. A co-reactant can also change it, as by hydrolysing a silane's remaining ligands. So these numbers don't say whether a real film grows. No barrier in a layer has been checked against a measurement. Forty cases on layers were searched again, from another seed and with twice the effort. In r²SCAN+rVV10, 76 bound states moved by 0.06 eV on average (5% of the binding), and three were lower by 0.2 to 0.9 eV. 126 reactions' tops moved by 0.15 eV (13% of their mean distance from the gas's level): 12 were lower by 0.2 to 1.3 eV, and 14 higher by 0.2 to 1.0. So the fastest rate at 250 °C moved over a hundredfold on 17 of 75 faces. Both searches share their potentials and their rules for sites, and can miss the same path. These are calculated steps on ideal slabs, and no forecast of whether or where a film grows, even where the methods agree. A rule that we built on such steps called 22 of 50 published cases of selective deposition rightly (44%), where always saying “no selectivity” gets 25."], "members": [{"member": "amorphous Al₂O₃ with 7.2 OH per nm²", "r²SCAN+rVV10": -0.71, "rev-vdW-DF2": -0.55, "optB88-vdW": -0.84, "HSE06-D3(BJ)": -0.84, "ωB97M-V": -0.79}, {"member": "bare TiN(100)", "r²SCAN+rVV10": -0.38, "rev-vdW-DF2": -0.31, "optB88-vdW": -0.49}, {"member": "bare W(110)", "r²SCAN+rVV10": -0.46, "rev-vdW-DF2": -0.37, "optB88-vdW": -0.55}]}, {"quantity": "the energy of the fastest reaction's top on the layer with one molecule missing, from the reactants, in eV", "methods_and_checks": ["Plane-wave PAW DFT on slabs in the DFT code. Learned potentials proposed the structures, r²SCAN+rVV10 converged them, and any other method is a single point on those. Energies have no zero-point terms. Each member has the fastest of its searched reactions, by transition-state theory at 250 °C and 10 Pa, so the sort can change along the series. A product can fall back until its by-product leaves, or until a further step uses it up, which is assumed to take a second. An H atom that splits off an arriving molecule on a metal is assumed not to return. The layer is one packing in a small periodic cell, on an ideal slab, and a missing molecule repeats in every cell. A real layer has a range of gaps, and boundaries and dirt, and can spread aside to make room. A co-reactant can also change it, as by hydrolysing a silane's remaining ligands. So these numbers don't say whether a real film grows. No barrier in a layer has been checked against a measurement. Forty cases on layers were searched again, from another seed and with twice the effort. In r²SCAN+rVV10, 76 bound states moved by 0.06 eV on average (5% of the binding), and three were lower by 0.2 to 0.9 eV. 126 reactions' tops moved by 0.15 eV (13% of their mean distance from the gas's level): 12 were lower by 0.2 to 1.3 eV, and 14 higher by 0.2 to 1.0. So the fastest rate at 250 °C moved over a hundredfold on 17 of 75 faces. Both searches share their potentials and their rules for sites, and can miss the same path. These are calculated steps on ideal slabs, and no forecast of whether or where a film grows, even where the methods agree. A rule that we built on such steps called 22 of 50 published cases of selective deposition rightly (44%), where always saying “no selectivity” gets 25."], "members": [{"member": "amorphous Al₂O₃ with 7.2 OH per nm²", "note": "[CH₃S]* + Mo(CO)₆ → [CH₃S]Mo(CO)₅* + CO, where the inhibitor's group is in square brackets. Somewhere on its path other bonds changed too, or an inhibitor was pushed up.", "r²SCAN+rVV10": 0.35, "rev-vdW-DF2": 0.54, "optB88-vdW": 0.22, "HSE06-D3(BJ)": 0.24, "ωB97M-V": 0.3}, {"member": "bare TiN(100)", "note": "[CH₃S]* + Mo(CO)₆ → [CH₃S]Mo(CO)₅* + CO, where the inhibitor's group is in square brackets.", "r²SCAN+rVV10": 1.07, "rev-vdW-DF2": 1.3, "optB88-vdW": 0.97}]}]}